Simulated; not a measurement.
{"material": "Pmn2₁ AgCu₂PS₄(010) on P-3m1 Mg₃Nb₆O₁₁(10-10)", "family": "junctions of semiconductors and insulators", "design": {"substrate": "Mg3Nb6O11", "film": "AgCu2PS4", "fit": 1}, "method": "One abrupt interface between two stoichiometric slabs in vacuum, at 0 K, with the film strained to the substrate. Indices are on the axes of each space group's standard setting. Each crystal was relaxed beforehand in r²SCAN+rVV10 in VASP. The learned potential PET-MAD ranked its faces and endings, and with D3 chose the arrangement, and but for magnetic metals and some other magnets set the film's thinning and inner displacements and each slab's far face, which DFT holds as they are. r²SCAN+rVV10 in our DFT code (PAW, 480 eV, dipole correction) relaxed up to 6 Å on each side of the interface, and the same atoms of each slab alone, for up to three pairs of endings. The values are those of the pair with the highest work of separation less the cost of its two cuts, which is the potential's less what the bare slabs gain in DFT. Band edges are those of the unstrained bulk crystals in HSE06, plus any spin–orbit shift from r²SCAN in VASP, lined up by the atoms' potentials in each slab's middle, and followed to the interface along any field there.", "check_against_measurements": {"summary": "The valence offsets were compared with published measurements on 103 pairs, whatever face was measured, and the conduction offsets on 40, many of them derived from measured gaps. They were 0.91 and 0.93 eV off (root mean square). Half of the valence offsets were within 0.38 eV, but 19 missed by over 1 eV, and the worst by 3.9 eV. Sorted afterwards, those with a face that is said to be made neutral by a partly filled plane, or with a warning of a field, did no better than predicting no change, and those with a gap of over 6 eV were about 1.2 eV off. The work and the dipole are unchecked. About a fifth of the library was added after this comparison: most of its magnets, ordered alloys and semimetals, every crystal of over 24 atoms, and those with Pr, Nd or a noble gas.", "properties": {"valence offset": {"bar": "missed, with a mean error in a change of 0.92 eV, against a bar of 0.35 and 1.76 for predicting no change", "least_change_taken_as_resolved": "0.95 eV"}, "conduction offset": {"bar": "missed, with a mean error in a change of 0.70 eV, against a bar of 0.35 and 1.42 for predicting no change", "least_change_taken_as_resolved": "0.95 eV"}}}, "warnings": ["Nothing tests how far the two crystals would react in time, or whether this interface could be grown. Other faces, endings or oxygen contents can give very different values."], "caution": "Some of these results are doubtful; see the notes after them.", "substrate": {"formula": "Mg3Nb6O11", "space_group": "P-3m1", "lattice_lengths_A": [6.031, 6.031, 7.445], "face": "(10-10)", "cells_in_the_ending": 1, "outer_planes_before_relaxing": "O, MgNbO₂ at 0.9 Å, Nb₂O₂ at 1.8 Å, MgO at 2.6 Å (the cut goes through a plane of O₂, and leaves it partly filled, with O)", "on_the_relaxed_bare_face": "each element's outermost atom lies at a depth of 0.0 Å for O, 0.9 Å for Nb and 1.1 Å for Mg", "hse06_gap_eV": 1.18, "r2scan_rvv10_gap_without_spin_orbit_coupling_eV": 0.48, "spin_orbit_coupling_included": true, "bare_ionisation_energy_eV": 4.44, "bare_electron_affinity_eV": 3.26}, "film": {"formula": "AgCu2PS4", "space_group": "Pmn2_1", "lattice_lengths_A": [7.581, 6.244, 6.148], "face": "(010)", "cells_in_the_ending": 1, "outer_planes_before_relaxing": "Cu₂S₂, PS at 0.8 Å, AgS at 1.2 Å, AgS at 3.0 Å", "on_the_relaxed_bare_face": "each element's outermost atom lies at a depth of 0.0 Å for S, 0.8 Å for Cu, 0.9 Å for P and 1.3 Å for Ag", "note": "The lattice lengths are the unstrained crystal's, and the bare levels the strained film's.", "hse06_gap_eV": 2.49, "r2scan_rvv10_gap_without_spin_orbit_coupling_eV": 1.58, "spin_orbit_coupling_included": true, "bare_ionisation_energy_eV": 5.97, "bare_electron_affinity_eV": 3.47}, "fit": "1 cell of AgCu₂PS₄(010) on 1 of Mg₃Nb₆O₁₁(10-10), with [001] along [1-210], in 44.9 Å² and 148 atoms; the film is strained by −1.8% and −1.9% in the plane and +2.1% along its normal", "values": {"valence_offset_eV": -0.35, "conduction_offset_eV": 0.96, "work_of_separation_J_per_m2": 1.53, "shortest_distance_across_A": 2.13, "interface_dipole_eV": 1.18, "alignment": "straddling (type I), with the lower conduction edge in Mg₃Nb₆O₁₁ and the higher valence edge in Mg₃Nb₆O₁₁"}, "standard_errors": {}, "definitions": {"valence_offset_eV": "The film's valence edge less the substrate's.", "conduction_offset_eV": "The film's conduction edge less the substrate's.", "work_of_separation_J_per_m2": "The energy to part the interface into two relaxed slabs, with the film still strained.", "shortest_distance_across_A": "The shortest distance between an atom of the substrate and one of the film.", "interface_dipole_eV": "How far joining raises the film's levels against the substrate's, from where a common vacuum level puts them."}, "search": ["the learned potential PET-MAD, with D3's dispersion, relaxed 32 placings, and has a work of separation of 1.77 J/m² for this one", "Mg₃Nb₆O₁₁ ends, before relaxing and in one cell of its face, in O, MgNbO₂ at 0.9 Å, Nb₂O₂ at 1.8 Å, MgO at 2.6 Å (the cut goes through a plane of O₂, and leaves it partly filled, with O)", "AgCu₂PS₄ ends, before relaxing and in one cell of its face, in Cu₂S₂, PS at 0.8 Å, AgS at 1.2 Å, AgS at 3.0 Å"], "other_endings": [], "bonding": "shortest distance across 2.13 Å (Cu–O, the film's atom first); contacts within 1.17 times their covalent radii and 0.7 Å of both atoms' shortest: Cu–O 2.2 per nm² at 2.13 Å, S–Nb 6.7 per nm² at 2.38–2.76 Å, S–Mg 2.2 per nm² at 2.47 Å", "structure": {"cell_A": [[6.031, 0.0, 0.0], [0.0, 7.445, 0.0], [0.0, 0.0, 57.6]], "symbols": "O Mg O O Nb O O Nb Nb Mg O Nb Nb O O Nb O Mg O O O Mg O O Nb O O Nb Nb Mg O Nb Nb O O Nb O Mg O O O Mg O O Nb O O Nb Nb Mg O Nb Nb O O Nb O Mg O O O Mg O O Nb O O Nb Nb Mg O Nb Nb O O Nb O Mg O O O Mg O O Nb O O Nb Nb Mg O Nb Nb O O Nb O Mg O O S S Cu Cu S P Ag S S Ag P S Cu Cu S S S S Cu Cu S P Ag S S Ag P S Cu Cu S S S S Cu Cu S P Ag S S Ag P S Cu Cu S S", "substrate_atoms": 100, "positions_from_the_learned_potential_A": [[4.82, 3.7, 6.51], [3.03, 0.42, 7.63], [3.0, 5.99, 7.43], [0.07, 6.16, 7.58], [5.97, 2.56, 7.5], [4.64, 1.26, 8.29], [1.44, 1.28, 8.23], [4.67, 4.86, 8.16], [1.47, 4.98, 8.35], [0.01, 0.01, 9.15], [3.04, 3.73, 9.08], [1.42, 2.62, 9.89], [4.66, 2.61, 9.9], [1.44, 6.15, 9.97], [4.62, 6.17, 9.91], [6.01, 4.86, 10.73], [0.02, 1.3, 10.74], [3.07, 6.89, 10.89], [3.03, 1.41, 10.82], [1.5, 3.71, 11.72], [4.51, 3.72, 11.71], [0.0, 0.57, 12.6], [0.0, 6.05, 12.6], [3.02, 6.16, 12.71], [3.02, 2.58, 12.73], [1.6, 1.28, 13.52], [4.43, 1.28, 13.52], [1.62, 4.86, 13.53], [4.41, 4.86, 13.53], [3.02, 0.0, 14.34], [6.03, 3.72, 14.34], [4.41, 2.58, 15.15], [1.62, 2.58, 15.15], [4.43, 6.16, 15.15], [1.6, 6.16, 15.15], [3.02, 4.86, 15.95], [3.02, 1.28, 15.97], [6.03, 6.88, 16.08], [6.03, 1.39, 16.08], [4.52, 3.72, 16.95], [1.51, 3.72, 16.95], [3.02, 0.57, 17.82], [3.02, 6.05, 17.82], [6.03, 6.16, 17.93], [0.0, 2.58, 17.95], [4.62, 1.28, 18.75], [1.41, 1.28, 18.75], [4.63, 4.86, 18.76], [1.4, 4.86, 18.76], [6.03, 0.0, 19.56], [3.02, 3.72, 19.56], [1.4, 2.58, 20.37], [4.63, 2.58, 20.37], [1.41, 6.16, 20.38], [4.62, 6.16, 20.38], [6.03, 4.86, 21.18], [6.03, 1.28, 21.19], [3.02, 6.88, 21.3], [3.02, 1.39, 21.3], [1.51, 3.72, 22.17], [4.52, 3.72, 22.17], [0.0, 0.57, 23.04], [0.0, 6.05, 23.04], [3.02, 6.16, 23.15], [3.02, 2.58, 23.17], [1.6, 1.28, 23.97], [4.43, 1.28, 23.97], [1.62, 4.86, 23.98], [4.41, 4.86, 23.98], [3.02, 0.0, 24.79], [6.03, 3.72, 24.79], [4.41, 2.58, 25.59], [1.62, 2.58, 25.59], [4.43, 6.16, 25.6], [1.6, 6.16, 25.6], [3.02, 4.86, 26.4], [3.02, 1.28, 26.42], [6.03, 6.88, 26.53], [6.03, 1.39, 26.53], [4.53, 3.74, 27.39], [1.5, 3.74, 27.39], [3.02, 0.56, 28.3], [3.01, 6.02, 28.28], [0.0, 6.12, 28.38], [6.02, 2.56, 28.37], [4.65, 1.29, 29.1], [1.36, 1.26, 29.09], [4.64, 4.84, 29.24], [1.39, 4.84, 29.25], [6.01, 7.42, 29.99], [3.02, 3.7, 29.96], [1.43, 2.5, 30.8], [4.61, 2.52, 30.9], [1.39, 6.14, 30.84], [4.63, 6.12, 30.85], [0.01, 4.84, 31.8], [6.01, 1.27, 31.5], [3.01, 6.87, 31.69], [3.05, 1.27, 31.26], [4.55, 3.75, 32.48], [5.38, 4.17, 51.06], [5.39, 0.86, 51.09], [1.38, 4.33, 50.18], [1.37, 0.67, 50.18], [2.58, 2.5, 50.51], [4.64, 2.51, 50.13], [4.8, 6.26, 49.76], [2.26, 6.23, 49.46], [5.13, 2.5, 48.07], [1.63, 2.5, 48.02], [1.61, 6.22, 47.49], [5.59, 6.22, 47.34], [4.59, 4.27, 46.78], [4.59, 0.71, 46.79], [2.35, 4.53, 46.57], [2.34, 0.47, 46.57], [5.35, 4.16, 44.61], [5.35, 0.84, 44.61], [1.55, 4.4, 44.43], [1.55, 0.59, 44.43], [2.57, 2.5, 43.8], [4.61, 2.5, 43.62], [4.62, 6.22, 43.36], [2.14, 6.22, 43.21], [5.16, 2.5, 41.62], [1.61, 2.49, 41.48], [1.6, 6.22, 41.21], [5.58, 6.22, 41.03], [4.57, 4.31, 40.39], [4.56, 0.68, 40.4], [2.33, 4.56, 40.22], [2.33, 0.43, 40.22], [5.35, 4.14, 38.26], [5.32, 0.81, 38.19], [1.56, 4.4, 38.09], [1.54, 0.61, 38.05], [2.5, 2.51, 37.33], [4.58, 2.5, 37.27], [4.95, 6.13, 36.69], [2.35, 6.21, 37.03], [5.11, 2.67, 35.26], [1.56, 1.96, 35.0], [2.27, 5.82, 35.0], [0.19, 6.03, 34.38], [3.46, 4.04, 34.22], [5.2, 0.51, 34.64], [1.63, 3.51, 32.96], [3.03, 0.1, 34.06]], "relaxed_positions_A": [[4.82, 3.7, 6.51], [3.03, 0.42, 7.63], [3.0, 5.99, 7.43], [0.07, 6.16, 7.58], [5.97, 2.56, 7.5], [4.64, 1.26, 8.29], [1.44, 1.28, 8.23], [4.67, 4.86, 8.16], [1.47, 4.98, 8.35], [0.01, 0.01, 9.15], [3.04, 3.73, 9.08], [1.42, 2.62, 9.89], [4.66, 2.61, 9.9], [1.44, 6.15, 9.97], [4.62, 6.17, 9.91], [6.01, 4.86, 10.73], [0.02, 1.3, 10.74], [3.07, 6.89, 10.89], [3.03, 1.41, 10.82], [1.5, 3.71, 11.72], [4.51, 3.72, 11.71], [0.0, 0.57, 12.6], [0.0, 6.05, 12.6], [3.02, 6.16, 12.71], [3.02, 2.58, 12.73], [1.6, 1.28, 13.52], [4.43, 1.28, 13.52], [1.62, 4.86, 13.53], [4.41, 4.86, 13.53], [3.02, 0.0, 14.34], [6.03, 3.72, 14.34], [4.41, 2.58, 15.15], [1.62, 2.58, 15.15], [4.43, 6.16, 15.15], [1.6, 6.16, 15.15], [3.02, 4.86, 15.95], [3.02, 1.28, 15.97], [6.03, 6.88, 16.08], [6.03, 1.39, 16.08], [4.52, 3.72, 16.95], [1.51, 3.72, 16.95], [3.02, 0.57, 17.82], [3.02, 6.05, 17.82], [6.03, 6.16, 17.93], [0.0, 2.58, 17.95], [4.62, 1.28, 18.75], [1.41, 1.28, 18.75], [4.63, 4.86, 18.76], [1.4, 4.86, 18.76], [6.03, 0.0, 19.56], [3.02, 3.72, 19.56], [1.4, 2.58, 20.37], [4.63, 2.58, 20.37], [1.41, 6.16, 20.38], [4.62, 6.16, 20.38], [6.03, 4.86, 21.18], [6.03, 1.28, 21.19], [3.02, 6.88, 21.3], [3.02, 1.39, 21.3], [1.51, 3.72, 22.17], [4.52, 3.72, 22.17], [0.0, 0.57, 23.04], [0.0, 6.05, 23.04], [3.02, 6.16, 23.15], [3.02, 2.58, 23.17], [1.6, 1.28, 23.97], [4.43, 1.28, 23.97], [1.62, 4.86, 23.98], [4.41, 4.86, 23.98], [3.02, 0.0, 24.79], [6.03, 3.72, 24.79], [4.41, 2.58, 25.59], [1.62, 2.58, 25.59], [4.43, 6.16, 25.6], [1.6, 6.16, 25.6], [3.02, 4.86, 26.4], [3.02, 1.28, 26.42], [6.03, 6.88, 26.53], [6.03, 1.39, 26.53], [4.53, 3.74, 27.38], [1.52, 3.74, 27.4], [3.03, 0.53, 28.27], [2.95, 5.99, 28.31], [-0.0, 6.13, 28.38], [6.05, 2.57, 28.34], [4.67, 1.29, 29.08], [1.39, 1.24, 29.08], [4.62, 4.88, 29.22], [1.33, 4.8, 29.28], [6.02, 7.44, 29.97], [3.02, 3.72, 29.95], [1.57, 2.43, 30.86], [4.68, 2.62, 30.74], [1.37, 6.15, 30.87], [4.62, 6.17, 30.84], [-0.01, 4.92, 31.87], [6.1, 1.37, 31.47], [3.02, 6.9, 31.67], [3.15, 1.31, 31.25], [4.68, 3.73, 32.47], [5.41, 4.23, 51.07], [5.41, 0.92, 51.1], [1.4, 4.38, 50.18], [1.39, 0.73, 50.19], [2.61, 2.56, 50.52], [4.66, 2.57, 50.14], [4.82, 6.31, 49.76], [2.28, 6.28, 49.47], [5.15, 2.56, 48.08], [1.65, 2.56, 48.03], [1.63, 6.28, 47.49], [5.61, 6.27, 47.35], [4.61, 4.33, 46.79], [4.61, 0.77, 46.8], [2.37, 4.59, 46.58], [2.37, 0.53, 46.58], [5.37, 4.21, 44.61], [5.37, 0.9, 44.62], [1.57, 4.46, 44.44], [1.57, 0.64, 44.44], [2.59, 2.55, 43.81], [4.64, 2.55, 43.63], [4.65, 6.28, 43.36], [2.17, 6.28, 43.21], [5.18, 2.55, 41.63], [1.63, 2.55, 41.48], [1.62, 6.27, 41.21], [5.6, 6.27, 41.03], [4.59, 4.37, 40.4], [4.58, 0.74, 40.41], [2.35, 4.62, 40.23], [2.35, 0.49, 40.23], [5.37, 4.21, 38.26], [5.35, 0.86, 38.2], [1.59, 4.46, 38.09], [1.56, 0.68, 38.05], [2.55, 2.57, 37.34], [4.62, 2.56, 37.28], [5.01, 6.19, 36.68], [2.38, 6.28, 37.03], [5.15, 2.71, 35.28], [1.6, 1.99, 35.0], [2.36, 5.86, 35.0], [0.25, 6.07, 34.37], [3.52, 4.05, 34.24], [5.27, 0.55, 34.63], [1.72, 3.54, 32.95], [3.08, 0.14, 34.04]], "largest_force_eV_per_A": 0.06}, "notes_on_the_results": {"warnings": ["Mg₃Nb₆O₁₁'s bare levels, and so the dipole, are those of its partly filled plane, and may be far from a real surface's. So may the line-up, where the crystals hardly bond.", "The joined cell has rearranged, moving an atom of S in AgCu₂PS₄ by 1.5 Å, and another search could end elsewhere.", "The crystals have begun to react or mix, and the values include that. These atoms have lost at least half of their shortest bonds to their own crystal, and are bonded to the other: 1 S of AgCu₂PS₄ (from P to Nb)."]}, "run_times": ["structure search with the learned potential PET-MAD and D3 (148 atoms): 442 s on 16 vCPUs (AMD EPYC).", "r²SCAN+rVV10 potentials and edges of a bulk crystal in our DFT code, 2 runs (16 to 20 atoms): 6 to 9 s each on 16 vCPUs (AMD EPYC).", "HSE06 band edges of a bulk crystal in our DFT code, 2 runs (16 to 20 atoms): 12 to 15 s each on 16 vCPUs (AMD EPYC).", "r²SCAN+rVV10 relaxation of a slab in our DFT code, 3 runs (48 to 148 atoms): 57 to 1,675 s each on 16 vCPUs (AMD EPYC, Intel Xeon).", "r²SCAN+rVV10 single point of a slab in our DFT code, 3 runs (48 to 148 atoms): 31 to 243 s each on 16 vCPUs (AMD EPYC)."]}